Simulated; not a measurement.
{"material": "P6₃/mmc Ta₂AlC(0001) on F-43m BN(110)", "family": "metals on semiconductors and insulators", "design": {"substrate": "BN F-43m", "film": "Ta2AlC", "fit": 1}, "method": "One abrupt interface between two stoichiometric slabs in vacuum, at 0 K, with the film strained to the substrate. Indices are on the axes of each space group's standard setting. Each crystal was relaxed beforehand in r²SCAN+rVV10 in VASP. The learned potential PET-MAD ranked its faces and endings, and with D3 chose the arrangement, and but for magnetic metals and some other magnets set the film's thinning and inner displacements and each slab's far face, which DFT holds as they are. r²SCAN+rVV10 in our DFT code (PAW, 480 eV, dipole correction) relaxed up to 6 Å on each side of the interface, and the same atoms of each slab alone, for up to three pairs of endings. The values are those of the pair with the highest work of separation less the cost of its two cuts, which is the potential's less what the bare slabs gain in DFT. Band edges are those of the unstrained bulk crystals in HSE06, plus any spin–orbit shift from r²SCAN in VASP, lined up by the atoms' potentials in each slab's middle, and followed to the interface along any field there.", "check_against_measurements": {"summary": "The barriers were compared with published measurements on 249 pairs, whatever face was measured and with a pair's two barriers related by its measured gap, and were 0.45 eV off for electrons and 0.53 for holes (root mean square), with the largest misses on wide gaps. Their differences between two substrates under one metal beat predicting none, though for electrons only narrowly without the gaps of over 5 eV, but those between two metals on one substrate didn't: they were 0.44 eV off against 0.38, though 70% of those measured at 0.2 eV or more had the right sign. The works were compared with those of 62 pairs, mostly from liquid drops on ceramics or glass and then raised by 28% (the median by which the solid metals' calculated surface energies exceed their liquids' measured surface tensions), and were 0.76 J/m² too high on average, most of all on nitrides, SiC and diamond, and their differences were worse than predicting none (1.04 against 0.54 J/m²). The dipole is unchecked. Where two metals' barriers were calculated to differ by 0.65 eV or more, the measured difference was typically a third of that, so a ranking of metals is the calculation's, and may not hold in real contacts. The 25 electron barriers that were calculated at 0.6 eV or less, with 1.5 eV or more for holes, were 0.5 eV too low on average. About a fifth of the library was added after this comparison: most of its magnets, ordered alloys and semimetals, every crystal of over 24 atoms, and those with Pr, Nd or a noble gas. Eleven electron barriers with those metals, seven of them Cr's, were then 0.77 eV off, or 0.43 without Cr on BN, which was 2.2 eV too low. Three more were stopped unfinished.", "properties": {"electron barrier": {"bar": "missed, with an error in a change of substrate of 0.63 eV, against a bar of 0.40 and 1.31 for predicting no change", "least_change_taken_as_resolved": "0.65 eV"}, "hole barrier": {"bar": "missed, with an error in a change of substrate of 0.80 eV, against a bar of 0.40 and 1.71 for predicting no change", "least_change_taken_as_resolved": "0.8 eV"}}, "failed": {"a barrier's change between two metals on one substrate": "an error of 0.44 eV, against a bar of 0.40 and 0.38 for predicting no change", "work of separation": "an error in a change of 1.04 J/m², against a bar of 0.45 and 0.54 for predicting no change"}}, "known_limit": "Against measurements of liquid metals on crystals with a gap, this method's works of separation did worse than predicting no change. They are those of ideal, clean faces, and can be many times the measured ones, above all on diamond, SiC and nitrides. Our DFT code often warns that a k-mesh, which is shifted off Γ, lacks the crystal's symmetry. For 107 bulk crystals with that warning, the HSE06 gaps were within 0.1 eV of VASP's. Its effect on the slabs is untested.", "warnings": ["Nothing tests how far the two crystals would react in time, or whether this interface could be grown. Other faces, endings or oxygen contents can give very different values."], "substrate": {"formula": "BN", "space_group": "F-43m", "lattice_lengths_A": [3.611, 3.611, 3.611], "face": "(110)", "cells_in_the_ending": 1, "outer_planes_before_relaxing": "BN, BN at 1.3 Å, BN at 2.6 Å", "on_the_relaxed_bare_face": "each element's outermost atom lies at a depth of 0.0 Å for N and 0.2 Å for B", "hse06_gap_eV": 5.79, "r2scan_rvv10_gap_without_spin_orbit_coupling_eV": 4.96, "spin_orbit_coupling_included": false, "bare_ionisation_energy_eV": 7.96, "bare_electron_affinity_eV": 2.17}, "film": {"formula": "Ta2AlC", "space_group": "P6_3/mmc", "lattice_lengths_A": [3.068, 3.068, 13.912], "face": "(0001)", "cells_in_the_ending": 1, "outer_planes_before_relaxing": "Ta, C at 1.3 Å, Ta at 2.5 Å", "on_the_relaxed_bare_face": "each element's outermost atom lies at a depth of 0.0 Å for Ta, 1.2 Å for C and 4.8 Å for Al", "note": "The lattice lengths are the unstrained crystal's, and the bare levels the strained film's.", "bare_work_function_eV": 5.19}, "fit": "7 cells of Ta₂AlC(0001) on 6 of BN(110), with [1-100] along [1-10], in 55.3 Å² and 188 atoms; the film is strained by +0.9% and −3.9% in the plane and +1.5% along its normal", "values": {"electron_barrier_eV": 3.18, "hole_barrier_eV": 2.61, "work_of_separation_J_per_m2": 3.77, "shortest_distance_across_A": 2.1, "interface_dipole_eV": -0.15}, "standard_errors": {}, "definitions": {"electron_barrier_eV": "The substrate's conduction edge less the Fermi level.", "hole_barrier_eV": "The Fermi level less the substrate's valence edge.", "work_of_separation_J_per_m2": "The energy to part the interface into two relaxed slabs, with the film still strained.", "shortest_distance_across_A": "The shortest distance between an atom of the substrate and one of the film.", "interface_dipole_eV": "How far joining raises the film's levels against the substrate's, from where a common vacuum level puts them."}, "search": ["the learned potential PET-MAD, with D3's dispersion, relaxed 32 placings of 2 pairs of endings, and has a work of separation of 3.55 J/m² for this one", "BN ends, before relaxing and in one cell of its face, in BN, BN at 1.3 Å, BN at 2.6 Å", "Ta₂AlC ends, before relaxing and in one cell of its face, in Ta, C at 1.3 Å, Ta at 2.5 Å"], "other_endings": [], "bonding": "shortest distance across 2.10 Å (Ta–N, the film's atom first); contacts within 1.17 times their covalent radii and 0.7 Å of both atoms' shortest: Ta–N 14.5 per nm² at 2.10–2.65 Å, Ta–B 21.7 per nm² at 2.39–2.72 Å", "structure": {"cell_A": [[-5.106, 0.0, 0.0], [-2.553, -10.832, 0.0], [0.0, 0.0, 40.32]], "symbols": "B N B N B N B N B N B N B N B N B N B N B N B N B N B N B N B N B N B N B N B N B N B N B N B N B N B N B N B N B N B N B N B N B N B N B N B N B N B N B N B N B N B N B N B N B N B N B N B N B N B N B N B N B N B N B N B N B N B N B N B N B N B N B N B N B N B N Al Ta C Ta Al Ta C Ta Al Ta C Ta Al Ta C Ta Al Ta C Ta Al Ta C Ta Al Ta C Ta Al Ta C Ta Al Ta C Ta Al Ta C Ta Al Ta C Ta Al Ta C Ta Al Ta C Ta Al Ta C Ta", "substrate_atoms": 132, "positions_from_the_learned_potential_A": [[-5.11, -3.8, 7.11], [-3.83, -4.46, 6.89], [-3.83, -5.42, 8.11], [-5.11, -6.3, 8.13], [-5.11, -7.22, 9.45], [-3.83, -4.51, 9.44], [-3.83, -5.42, 10.7], [-5.11, -6.32, 10.7], [-5.11, -3.61, 11.98], [-3.83, -4.51, 11.98], [-3.83, -5.42, 13.26], [-5.11, -6.32, 13.26], [-5.11, -7.22, 14.53], [-3.83, -4.51, 14.53], [-3.83, -5.42, 15.81], [-5.11, -6.32, 15.81], [-5.11, -7.22, 17.06], [-3.83, -4.51, 17.09], [-3.83, -5.42, 18.36], [-5.1, -6.3, 18.34], [-5.12, -7.26, 19.54], [-3.83, -4.54, 19.65], [-5.11, -0.19, 7.11], [-3.83, -0.85, 6.89], [-3.83, -1.81, 8.11], [-5.11, -2.69, 8.13], [-5.11, -3.61, 9.45], [-3.83, -0.9, 9.44], [-3.83, -1.81, 10.7], [-5.11, -2.71, 10.7], [-5.11, -0.0, 11.98], [-3.83, -0.9, 11.98], [-3.83, -1.81, 13.26], [-5.11, -2.71, 13.26], [-5.11, -3.61, 14.53], [-3.83, -0.9, 14.53], [-3.83, -1.81, 15.81], [-5.11, -2.71, 15.81], [-5.1, -3.61, 17.08], [-3.83, -0.9, 17.09], [-3.83, -1.81, 18.38], [-5.1, -2.7, 18.37], [-5.13, -3.69, 19.59], [-3.83, -0.83, 19.58], [-2.55, -3.8, 7.11], [-1.28, -4.46, 6.89], [-6.38, -5.42, 8.11], [-2.55, -6.3, 8.13], [-2.55, -7.22, 9.45], [-1.28, -4.51, 9.44], [-6.38, -5.42, 10.7], [-2.55, -6.32, 10.7], [-2.55, -3.61, 11.98], [-1.28, -4.51, 11.98], [-6.38, -5.42, 13.26], [-2.55, -6.32, 13.26], [-2.55, -7.22, 14.53], [-1.28, -4.51, 14.53], [-1.28, -5.42, 15.81], [-2.55, -6.32, 15.81], [-2.55, -7.22, 17.06], [-1.28, -4.51, 17.07], [-6.38, -5.43, 18.33], [-2.56, -6.31, 18.34], [-2.54, -7.27, 19.54], [-1.28, -4.54, 19.55], [-2.55, -0.19, 7.11], [-1.28, -0.85, 6.89], [-1.28, -1.81, 8.11], [-2.55, -2.69, 8.13], [-2.55, -3.61, 9.45], [-1.28, -0.9, 9.44], [-1.28, -1.81, 10.7], [-2.55, -2.71, 10.7], [-2.55, -0.0, 11.98], [-1.28, -0.9, 11.98], [-1.28, -1.81, 13.26], [-2.55, -2.71, 13.26], [-2.55, -3.61, 14.53], [-1.28, -0.9, 14.53], [-1.28, -1.81, 15.81], [-2.55, -2.71, 15.81], [-2.55, -3.61, 17.08], [-1.28, -0.91, 17.08], [-1.28, -1.82, 18.35], [-2.56, -2.7, 18.38], [-2.53, -3.69, 19.59], [-1.28, -0.93, 19.6], [-5.11, -7.41, 7.11], [-3.83, -8.07, 6.89], [-3.83, -9.03, 8.11], [-5.11, -9.91, 8.13], [-2.55, -0.0, 9.45], [-3.83, -8.13, 9.44], [-3.83, -9.03, 10.7], [-5.11, -9.93, 10.7], [-5.11, -7.22, 11.98], [-3.83, -8.12, 11.98], [-3.83, -9.03, 13.26], [-5.11, -9.93, 13.26], [-2.55, 0.0, 14.53], [-3.83, -8.12, 14.53], [-3.83, -9.03, 15.81], [-5.11, -9.93, 15.81], [-2.55, -0.0, 17.07], [-3.83, -8.12, 17.08], [-3.83, -9.02, 18.35], [-5.1, -9.9, 18.36], [-2.54, -0.04, 19.58], [-3.82, -8.1, 19.67], [-2.55, -7.41, 7.11], [-6.38, -8.07, 6.89], [-6.38, -9.03, 8.11], [-2.55, -9.91, 8.13], [-5.11, -0.0, 9.45], [-6.38, -8.13, 9.44], [-6.38, -9.03, 10.7], [-2.55, -9.93, 10.7], [-2.55, -7.22, 11.98], [-6.38, -8.12, 11.98], [-6.38, -9.03, 13.26], [-2.55, -9.93, 13.26], [-5.11, 0.0, 14.53], [-6.38, -8.12, 14.53], [-6.38, -9.03, 15.81], [-2.55, -9.93, 15.81], [-0.0, -0.0, 17.07], [-6.38, -8.12, 17.07], [-6.38, -9.03, 18.35], [-2.56, -9.9, 18.36], [-0.01, -0.04, 19.58], [-6.38, -8.08, 19.55], [-2.18, -0.21, 33.43], [-1.34, -1.76, 31.19], [-0.5, -0.21, 29.92], [-2.22, -0.21, 28.63], [-1.39, -1.76, 26.38], [-2.2, -0.2, 24.15], [-0.5, -0.22, 22.86], [-1.3, -1.78, 21.59], [-4.73, -1.76, 33.43], [-3.89, -3.3, 31.19], [-3.05, -1.76, 29.92], [-4.77, -1.75, 28.63], [-3.94, -3.3, 26.38], [-4.75, -1.74, 24.14], [-3.02, -1.78, 22.85], [-3.86, -3.37, 21.61], [-4.73, -4.85, 33.43], [-3.89, -6.4, 31.19], [-3.05, -4.85, 29.92], [-4.77, -4.85, 28.63], [-3.94, -6.4, 26.38], [-4.74, -4.86, 24.16], [-3.03, -4.87, 22.84], [-3.87, -6.41, 21.44], [-2.18, -3.3, 33.43], [-1.34, -4.85, 31.19], [-5.61, -3.3, 29.92], [-2.22, -3.3, 28.63], [-1.39, -4.85, 26.38], [-2.22, -3.3, 24.18], [-5.59, -3.3, 22.93], [-1.28, -4.82, 21.63], [-4.73, -7.95, 33.43], [-3.89, -9.49, 31.19], [-3.05, -7.95, 29.92], [-4.77, -7.94, 28.63], [-3.94, -9.49, 26.38], [-4.74, -7.94, 24.13], [-3.04, -7.94, 22.8], [-3.86, -9.51, 21.51], [-2.18, -6.4, 33.43], [-6.44, -7.94, 31.19], [-5.61, -6.4, 29.92], [-2.22, -6.4, 28.63], [-6.49, -7.95, 26.38], [-2.23, -6.4, 24.13], [-5.56, -6.37, 22.88], [-6.39, -7.88, 21.63], [-7.28, -9.49, 33.43], [-3.89, -0.21, 31.19], [-5.61, -9.49, 29.92], [-7.32, -9.49, 28.63], [-3.94, -0.21, 26.38], [-7.32, -9.48, 24.11], [-5.58, -9.48, 22.85], [-3.84, -0.2, 21.62]], "relaxed_positions_A": [[-5.11, -3.8, 7.11], [-3.83, -4.46, 6.89], [-3.83, -5.42, 8.11], [-5.11, -6.3, 8.13], [-5.11, -7.22, 9.45], [-3.83, -4.51, 9.44], [-3.83, -5.42, 10.7], [-5.11, -6.32, 10.7], [-5.11, -3.61, 11.98], [-3.83, -4.51, 11.98], [-3.83, -5.42, 13.26], [-5.11, -6.32, 13.26], [-5.11, -7.22, 14.53], [-3.83, -4.51, 14.53], [-3.83, -5.42, 15.81], [-5.11, -6.32, 15.81], [-5.11, -7.23, 17.08], [-3.83, -4.51, 17.09], [-3.83, -5.42, 18.36], [-5.1, -6.31, 18.35], [-5.13, -7.26, 19.57], [-3.82, -4.51, 19.67], [-5.11, -0.19, 7.11], [-3.83, -0.85, 6.89], [-3.83, -1.81, 8.11], [-5.11, -2.69, 8.13], [-5.11, -3.61, 9.45], [-3.83, -0.9, 9.44], [-3.83, -1.81, 10.7], [-5.11, -2.71, 10.7], [-5.11, 0.0, 11.98], [-3.83, -0.9, 11.98], [-3.83, -1.81, 13.26], [-5.11, -2.71, 13.26], [-5.11, -3.61, 14.53], [-3.83, -0.9, 14.53], [-3.83, -1.81, 15.81], [-5.11, -2.71, 15.81], [-5.1, -3.61, 17.09], [-3.83, -0.9, 17.1], [-3.82, -1.81, 18.39], [-5.1, -2.71, 18.38], [-5.15, -3.67, 19.59], [-3.82, -0.85, 19.6], [-2.55, -3.8, 7.11], [-1.28, -4.46, 6.89], [-6.38, -5.42, 8.11], [-2.55, -6.3, 8.13], [-2.55, -7.22, 9.45], [-1.28, -4.51, 9.44], [-6.38, -5.42, 10.7], [-2.55, -6.32, 10.7], [-2.55, -3.61, 11.98], [-1.28, -4.51, 11.98], [-6.38, -5.42, 13.26], [-2.55, -6.32, 13.26], [-2.55, -7.22, 14.53], [-1.28, -4.51, 14.53], [-1.28, -5.42, 15.81], [-2.55, -6.32, 15.81], [-2.56, -7.23, 17.08], [-1.27, -4.51, 17.07], [-6.38, -5.44, 18.34], [-2.56, -6.31, 18.36], [-2.52, -7.27, 19.54], [-1.28, -4.53, 19.54], [-2.55, -0.19, 7.11], [-1.28, -0.85, 6.89], [-1.28, -1.81, 8.11], [-2.55, -2.69, 8.13], [-2.55, -3.61, 9.45], [-1.28, -0.9, 9.44], [-1.28, -1.81, 10.7], [-2.55, -2.71, 10.7], [-2.55, 0.0, 11.98], [-1.28, -0.9, 11.98], [-1.28, -1.81, 13.26], [-2.55, -2.71, 13.26], [-2.55, -3.61, 14.53], [-1.28, -0.9, 14.53], [-1.28, -1.81, 15.81], [-2.55, -2.71, 15.81], [-2.56, -3.62, 17.08], [-1.28, -0.91, 17.07], [-1.27, -1.82, 18.36], [-2.55, -2.71, 18.37], [-2.51, -3.68, 19.57], [-1.28, -0.94, 19.57], [-5.11, -7.41, 7.11], [-3.83, -8.07, 6.89], [-3.83, -9.03, 8.11], [-5.11, -9.91, 8.13], [-2.55, -0.0, 9.45], [-3.83, -8.13, 9.44], [-3.83, -9.03, 10.7], [-5.11, -9.93, 10.7], [-5.11, -7.22, 11.98], [-3.83, -8.12, 11.98], [-3.83, -9.03, 13.26], [-5.11, -9.93, 13.26], [-2.55, 0.0, 14.53], [-3.83, -8.12, 14.53], [-3.83, -9.03, 15.81], [-5.11, -9.93, 15.81], [-2.55, -0.0, 17.09], [-3.84, -8.12, 17.09], [-3.83, -9.03, 18.36], [-5.09, -9.91, 18.38], [-2.51, -0.04, 19.62], [-3.81, -8.07, 19.69], [-2.55, -7.41, 7.11], [-6.38, -8.07, 6.89], [-6.38, -9.03, 8.11], [-2.55, -9.91, 8.13], [-5.11, -0.0, 9.45], [-6.38, -8.13, 9.44], [-6.38, -9.03, 10.7], [-2.55, -9.93, 10.7], [-2.55, -7.22, 11.98], [-6.38, -8.12, 11.98], [-6.38, -9.03, 13.26], [-2.55, -9.93, 13.26], [-5.11, 0.0, 14.53], [-6.38, -8.12, 14.53], [-6.38, -9.03, 15.81], [-2.55, -9.93, 15.81], [-0.01, -0.0, 17.09], [-6.39, -8.13, 17.07], [-6.38, -9.04, 18.37], [-2.56, -9.91, 18.37], [-0.03, -0.05, 19.61], [-6.38, -8.09, 19.55], [-2.18, -0.21, 33.44], [-1.34, -1.76, 31.2], [-0.5, -0.21, 29.93], [-2.21, -0.21, 28.64], [-1.38, -1.76, 26.39], [-2.21, -0.22, 24.15], [-0.5, -0.22, 22.88], [-1.28, -1.78, 21.6], [-4.73, -1.76, 33.44], [-3.89, -3.3, 31.2], [-3.05, -1.76, 29.93], [-4.77, -1.75, 28.64], [-3.94, -3.3, 26.39], [-4.74, -1.76, 24.15], [-3.01, -1.78, 22.82], [-3.89, -3.36, 21.6], [-4.73, -4.85, 33.44], [-3.89, -6.4, 31.2], [-3.05, -4.85, 29.93], [-4.77, -4.85, 28.64], [-3.94, -6.4, 26.39], [-4.74, -4.86, 24.16], [-3.01, -4.87, 22.84], [-3.89, -6.44, 21.48], [-2.18, -3.31, 33.44], [-1.34, -4.85, 31.2], [-5.6, -3.3, 29.93], [-2.21, -3.3, 28.64], [-1.38, -4.85, 26.39], [-2.21, -3.31, 24.16], [-5.61, -3.31, 22.92], [-1.27, -4.85, 21.61], [-4.73, -7.95, 33.44], [-3.89, -9.49, 31.2], [-3.05, -7.95, 29.93], [-4.77, -7.94, 28.64], [-3.94, -9.49, 26.39], [-4.74, -7.94, 24.15], [-3.03, -7.93, 22.83], [-3.87, -9.51, 21.57], [-2.18, -6.4, 33.44], [-6.44, -7.95, 31.2], [-5.6, -6.4, 29.93], [-2.21, -6.4, 28.64], [-6.49, -7.95, 26.39], [-2.21, -6.4, 24.15], [-5.59, -6.39, 22.9], [-6.38, -7.91, 21.65], [-7.28, -9.49, 33.44], [-3.89, -0.21, 31.2], [-5.6, -9.49, 29.93], [-7.32, -9.49, 28.64], [-3.94, -0.21, 26.39], [-7.32, -9.49, 24.13], [-5.57, -9.48, 22.88], [-3.86, -0.19, 21.64]], "largest_force_eV_per_A": 0.222}, "run_times": ["structure search with the learned potential PET-MAD and D3 (188 atoms): 409 s on 16 vCPUs (Intel Xeon).", "r²SCAN+rVV10 potentials and edges of a bulk crystal in our DFT code (2 atoms): 5 s on 16 vCPUs (AMD EPYC).", "HSE06 band edges of a bulk crystal in our DFT code (2 atoms): 6 s on 16 vCPUs (AMD EPYC).", "r²SCAN+rVV10 relaxation of a slab in our DFT code, 3 runs (56 to 188 atoms): 110 to 939 s each on 16 vCPUs (Intel Xeon).", "r²SCAN+rVV10 single point of a slab in our DFT code, 3 runs (56 to 188 atoms): 77 to 653 s each on 16 vCPUs (Intel Xeon)."]}